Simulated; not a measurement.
{"formula": "SrGe2O5", "space_group": "C2/c", "property": "band gap", "method": {"name": "HSE06, without phonons or spin–orbit coupling, but for the values that name the coupling", "program": "dft"}, "notes": ["HSE06's band edges were sought on its k-mesh, at points where the ground state's bands lie at or near their edges, and where its own levels pointed to a narrower gap. So a place that symmetry doesn't fix is usually taken from those bands, and is only rough.", "Coordinates of k are in the reciprocal axes of the conventional cell."], "values": {"band_gap_eV": 4.35, "gap_type": "indirect", "valence_top_at": "near k = (0.33, 0.01, −0.16)", "conduction_bottom_at": "Γ", "least_direct_gap_eV": 4.4, "least_direct_gap_at": "Γ", "band_gap_with_spin_orbit_eV": 4.35}, "structure": {"cell": {"a": 6.701, "b": 8.995, "c": 6.922, "beta": 112.65}, "sites": [["Sr", "4e", 0, 0.3352, 0.25], ["Ge", "4a", 0, 0, 0], ["Ge", "4e", 0, 0.6918, 0.25], ["O", "4e", 0, 0.063, 0.25], ["O", "8f", 0.1008, 0.1963, 0.6], ["O", "8f", 0.1956, 0.4279, 0.9249]], "relaxed_in": "r²SCAN", "starting_structure": "a guess, made by putting other elements into another crystal's structure, and relaxing or resizing it with learned potentials"}, "ground_state": {"method": "r²SCAN", "program": "dft", "energy_above_hull_meV_per_atom": 11, "band_gap_eV": 3.22, "magnetic_order": "none"}, "notes_on_the_results": {"notes": ["Spin–orbit coupling doesn't change the gap in r²SCAN on this structure, and so is taken not to change HSE06's."], "on_the_method": {"known_error": "In our tests on crystals other than halides to which it gave 4 to 6 eV, HSE06 missed 14 measured band gaps by 0.4 eV on average, nearly always too narrow, and 28 edges of absorption by as much, either way."}}, "run_times": {"this_property": ["HSE06 single point with band energies (16 atoms, 30 k-points, bands at 1 k-point): 52 s on 16 vCPUs (Intel Xeon).", "r²SCAN+SOC single point with band energies (16 atoms, 48 k-points, with a search for the band edges): 3.4 min on 16 vCPUs (AMD EPYC).", "Together these used 69 vCPU-minutes.", "Of these, the runs added for a study of the band edges with spin–orbit coupling used 55 vCPU-minutes."]}}